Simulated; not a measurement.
{"material": "Pca2₁ HfO₂(110) on P3₁21 Te(10-10)", "family": "junctions of semiconductors and insulators", "design": {"substrate": "Te", "film": "HfO2 Pca2_1", "fit": 1}, "method": "One abrupt interface between two stoichiometric slabs in vacuum, at 0 K, with the film strained to the substrate. Indices are on the axes of each space group's standard setting. Each crystal was relaxed beforehand in r²SCAN+rVV10 in VASP. The learned potential PET-MAD ranked its faces and endings, and with D3 chose the arrangement, and but for magnetic metals and some other magnets set the film's thinning and inner displacements and each slab's far face, which DFT holds as they are. r²SCAN+rVV10 in our DFT code (PAW, 480 eV, dipole correction) relaxed up to 6 Å on each side of the interface, and the same atoms of each slab alone, for up to three pairs of endings. The values are those of the pair with the highest work of separation less the cost of its two cuts, which is the potential's less what the bare slabs gain in DFT. Band edges are those of the unstrained bulk crystals in HSE06, plus any spin–orbit shift from r²SCAN in VASP, lined up by the atoms' potentials in each slab's middle, and followed to the interface along any field there.", "check_against_measurements": {"summary": "The valence offsets were compared with published measurements on 103 pairs, whatever face was measured, and the conduction offsets on 40, many of them derived from measured gaps. They were 0.91 and 0.93 eV off (root mean square). Half of the valence offsets were within 0.38 eV, but 19 missed by over 1 eV, and the worst by 3.9 eV. Sorted afterwards, those with a face that is said to be made neutral by a partly filled plane, or with a warning of a field, did no better than predicting no change, and those with a gap of over 6 eV were about 1.2 eV off. The work and the dipole are unchecked. About a fifth of the library was added after this comparison: most of its magnets, ordered alloys and semimetals, every crystal of over 24 atoms, and those with Pr, Nd or a noble gas.", "properties": {"valence offset": {"bar": "missed, with a mean error in a change of 0.92 eV, against a bar of 0.35 and 1.76 for predicting no change", "least_change_taken_as_resolved": "0.95 eV"}, "conduction offset": {"bar": "missed, with a mean error in a change of 0.70 eV, against a bar of 0.35 and 1.42 for predicting no change", "least_change_taken_as_resolved": "0.95 eV"}}}, "warnings": ["Nothing tests how far the two crystals would react in time, or whether this interface could be grown. Other faces, endings or oxygen contents can give very different values."], "caution": "Some of these results are doubtful; see the notes after them.", "substrate": {"formula": "Te", "space_group": "P3_121", "lattice_lengths_A": [4.467, 4.467, 5.95], "face": "(10-10)", "cells_in_the_ending": 1, "outer_planes_before_relaxing": "Te, Te at 1.0 Å, Te at 2.1 Å", "hse06_gap_eV": 0.41, "r2scan_rvv10_gap_without_spin_orbit_coupling_eV": 0.34, "spin_orbit_coupling_included": true, "bare_ionisation_energy_eV": 4.7, "bare_electron_affinity_eV": 4.29}, "film": {"formula": "HfO2", "space_group": "Pca2_1", "lattice_lengths_A": [5.223, 5.015, 5.037], "face": "(110)", "cells_in_the_ending": 1, "outer_planes_before_relaxing": "HfO₃, Hf at 0.4 Å, O at 0.9 Å, O at 1.3 Å", "on_the_relaxed_bare_face": "each element's outermost atom lies at a depth of 0.0 Å for O and 0.4 Å for Hf", "note": "The lattice lengths are the unstrained crystal's, and the bare levels the strained film's.", "hse06_gap_eV": 6.04, "r2scan_rvv10_gap_without_spin_orbit_coupling_eV": 4.95, "spin_orbit_coupling_included": true, "bare_ionisation_energy_eV": 7.16, "bare_electron_affinity_eV": 1.12}, "fit": "3 cells of HfO₂(110) on 4 of Te(10-10), with [1-11] along [1-210], in 106.3 Å² and 252 atoms; the film is strained by +1.4% and −4.2% in the plane and +1.3% along its normal", "values": {"valence_offset_eV": -2.75, "conduction_offset_eV": 2.88, "work_of_separation_J_per_m2": 0.58, "shortest_distance_across_A": 2.09, "interface_dipole_eV": -0.29, "alignment": "straddling (type I), with the lower conduction edge in Te and the higher valence edge in Te"}, "standard_errors": {}, "definitions": {"valence_offset_eV": "The film's valence edge less the substrate's.", "conduction_offset_eV": "The film's conduction edge less the substrate's.", "work_of_separation_J_per_m2": "The energy to part the interface into two relaxed slabs, with the film still strained.", "shortest_distance_across_A": "The shortest distance between an atom of the substrate and one of the film.", "interface_dipole_eV": "How far joining raises the film's levels against the substrate's, from where a common vacuum level puts them."}, "search": ["the learned potential PET-MAD, with D3's dispersion, relaxed 64 placings of 2 pairs of endings, and has a work of separation of 0.61 J/m² for this one", "Te ends, before relaxing and in one cell of its face, in Te, Te at 1.0 Å, Te at 2.1 Å", "HfO₂ ends, before relaxing and in one cell of its face, in HfO₃, Hf at 0.4 Å, O at 0.9 Å, O at 1.3 Å"], "other_endings": ["in the same DFT with HfO₂ ending in O, Hf₂O at 0.6 Å, O₂ at 0.9 Å, HfO₃ at 2.4 Å, which ranks 0.13 J/m² behind: valence offset −2.71 eV, conduction offset +2.92 eV, dipole −0.18 eV and work of separation 0.46 J/m², with a bare ionisation energy of 7.23 eV for HfO₂ and O–Te nearest across (its joined cell's furthest atom, of Te, moved 0.75 Å; less sure, for a field in a slab)"], "bonding": "shortest distance across 2.09 Å (O–Te, the film's atom first); contacts within 1.17 times their covalent radii and 0.7 Å of both atoms' shortest: O–Te 0.9 per nm² at 2.09 Å, Hf–Te 3.8 per nm² at 3.05–3.44 Å", "structure": {"cell_A": [[8.933, 0.0, 0.0], [0.0, 11.901, 0.0], [0.0, 0.0, 53.76]], "symbols": "Te Te Te Te Te Te Te Te Te Te Te Te Te Te Te Te Te Te Te Te Te Te Te Te Te Te Te Te Te Te Te Te Te Te Te Te Te Te Te Te Te Te Te Te Te Te Te Te Te Te Te Te Te Te Te Te Te Te Te Te Te Te Te Te Te Te Te Te Te Te Te Te O O O Hf Hf O O Hf Hf O O O O O O Hf Hf O O Hf Hf O O O O O O Hf Hf O O Hf Hf O O O O O O Hf Hf O O Hf Hf O O O O O O Hf Hf O O Hf Hf O O O O O O Hf Hf O O Hf Hf O O O O O O Hf Hf O O Hf Hf O O O O O O Hf Hf O O Hf Hf O O O O O O Hf Hf O O Hf Hf O O O O O O Hf Hf O O Hf Hf O O O O O O Hf Hf O O Hf Hf O O O O O O Hf Hf O O Hf Hf O O O O O O Hf Hf O O Hf Hf O O O O O O Hf Hf O O Hf Hf O O O O O O Hf Hf O O Hf Hf O O O", "substrate_atoms": 72, "positions_from_the_learned_potential_A": [[2.75, 11.79, 6.62], [1.07, 1.9, 7.54], [2.82, 3.88, 8.65], [0.57, 11.89, 10.54], [3.28, 1.98, 11.56], [0.59, 3.97, 12.58], [2.83, 0.0, 14.4], [1.05, 1.98, 15.42], [2.83, 3.97, 16.45], [0.59, 0.0, 18.27], [3.28, 1.98, 19.29], [0.59, 3.97, 20.32], [2.83, 0.0, 22.13], [1.05, 1.98, 23.16], [2.83, 3.99, 24.19], [0.37, 0.14, 26.04], [3.27, 1.75, 27.14], [0.67, 3.98, 27.79], [2.75, 5.84, 6.62], [1.07, 7.85, 7.54], [2.82, 9.83, 8.65], [0.57, 5.94, 10.54], [3.28, 7.93, 11.56], [0.59, 9.92, 12.58], [2.83, 5.95, 14.4], [1.05, 7.93, 15.42], [2.83, 9.92, 16.45], [0.59, 5.95, 18.27], [3.28, 7.93, 19.29], [0.59, 9.92, 20.32], [2.83, 5.95, 22.13], [1.05, 7.93, 23.16], [2.75, 9.95, 24.19], [0.37, 6.05, 26.01], [3.3, 7.69, 27.3], [0.57, 9.86, 27.77], [7.22, 11.79, 6.62], [5.54, 1.9, 7.54], [7.28, 3.88, 8.65], [5.04, 11.89, 10.54], [7.75, 1.98, 11.56], [5.06, 3.97, 12.58], [7.29, 0.0, 14.4], [5.52, 1.98, 15.42], [7.29, 3.97, 16.45], [5.06, 0.0, 18.27], [7.75, 1.98, 19.29], [5.06, 3.97, 20.32], [7.29, 0.0, 22.13], [5.52, 1.98, 23.16], [7.26, 3.98, 24.19], [5.13, 11.83, 26.0], [7.55, 2.1, 27.21], [4.39, 3.9, 28.62], [7.22, 5.84, 6.62], [5.54, 7.85, 7.54], [7.28, 9.83, 8.65], [5.04, 5.94, 10.54], [7.75, 7.93, 11.56], [5.06, 9.92, 12.58], [7.29, 5.95, 14.4], [5.52, 7.93, 15.42], [7.29, 9.92, 16.45], [5.06, 5.95, 18.27], [7.75, 7.93, 19.29], [5.06, 9.92, 20.32], [7.29, 5.95, 22.13], [5.52, 7.93, 23.16], [7.27, 9.89, 24.16], [5.17, 5.76, 26.39], [7.43, 7.89, 27.18], [4.87, 9.93, 28.04], [0.06, 6.09, 47.14], [7.92, 2.7, 47.08], [1.54, 4.03, 46.99], [0.67, 7.96, 46.72], [6.81, 6.11, 46.67], [2.75, 8.22, 46.6], [2.88, 5.57, 45.72], [0.88, 5.1, 45.36], [4.03, 7.14, 45.3], [7.69, 5.18, 45.02], [0.76, 7.16, 44.94], [0.2, 3.12, 44.93], [2.94, 7.95, 43.52], [1.76, 4.86, 43.46], [4.37, 5.94, 43.4], [6.59, 5.93, 43.22], [0.74, 7.99, 43.07], [8.49, 6.34, 42.59], [8.72, 3.58, 42.16], [3.77, 7.02, 41.63], [0.91, 5.1, 41.5], [1.65, 7.11, 41.37], [6.51, 5.09, 41.29], [3.03, 5.04, 41.27], [8.79, 5.89, 39.84], [7.61, 2.81, 39.79], [1.26, 3.87, 39.73], [0.53, 7.86, 39.58], [6.58, 5.9, 39.45], [2.4, 8.25, 38.91], [2.65, 5.48, 38.5], [0.68, 4.96, 37.97], [3.77, 7.01, 37.83], [7.48, 5.05, 37.71], [0.43, 6.99, 37.63], [8.87, 2.97, 37.61], [2.72, 7.8, 36.17], [1.53, 4.71, 36.13], [4.12, 5.77, 36.07], [6.36, 5.79, 35.92], [0.5, 7.8, 35.78], [8.24, 6.18, 35.28], [8.49, 3.39, 34.8], [3.51, 6.86, 34.34], [0.68, 4.95, 34.2], [1.41, 6.95, 34.05], [6.3, 4.92, 33.95], [2.8, 4.88, 33.93], [8.56, 5.72, 32.53], [4.35, 6.5, 32.47], [1.06, 3.74, 32.43], [0.31, 7.68, 32.11], [6.35, 5.75, 32.08], [2.24, 8.05, 31.6], [2.49, 5.23, 30.9], [0.36, 4.84, 30.74], [3.64, 6.89, 30.62], [7.24, 4.84, 30.49], [0.29, 6.75, 30.31], [8.63, 2.81, 30.35], [3.04, 2.12, 47.14], [1.96, 10.64, 47.08], [4.52, 0.06, 46.99], [3.65, 3.99, 46.72], [0.85, 2.15, 46.67], [5.72, 4.25, 46.6], [5.86, 1.61, 45.72], [3.86, 1.13, 45.36], [7.01, 3.17, 45.3], [1.74, 1.21, 45.02], [3.73, 3.19, 44.94], [3.18, 11.05, 44.93], [5.92, 3.99, 43.52], [4.73, 0.89, 43.46], [7.35, 1.98, 43.4], [0.64, 1.96, 43.22], [3.72, 4.03, 43.07], [2.53, 2.38, 42.59], [2.77, 11.51, 42.16], [6.75, 3.06, 41.63], [3.89, 1.14, 41.5], [4.63, 3.15, 41.37], [0.55, 1.12, 41.29], [6.01, 1.07, 41.27], [2.84, 1.93, 39.84], [1.65, 10.74, 39.79], [4.24, 11.8, 39.73], [3.51, 3.89, 39.58], [0.62, 1.93, 39.45], [5.38, 4.28, 38.91], [5.63, 1.51, 38.5], [3.65, 0.99, 37.97], [6.75, 3.04, 37.83], [1.53, 1.08, 37.71], [3.41, 3.03, 37.63], [2.91, 10.91, 37.61], [5.69, 3.83, 36.17], [4.51, 0.75, 36.13], [7.1, 1.81, 36.07], [0.41, 1.83, 35.92], [3.48, 3.84, 35.78], [2.29, 2.21, 35.26], [2.55, 11.33, 34.8], [6.48, 2.89, 34.34], [3.67, 0.98, 34.19], [4.38, 2.99, 34.06], [0.37, 0.96, 33.95], [5.76, 0.91, 33.92], [2.66, 1.79, 32.46], [7.32, 2.51, 32.48], [4.05, 11.69, 32.4], [3.27, 3.77, 32.18], [0.41, 1.8, 32.08], [5.19, 4.03, 31.64], [5.46, 1.24, 30.79], [3.35, 0.84, 30.72], [6.64, 2.9, 30.62], [1.31, 0.9, 30.47], [3.29, 2.82, 30.22], [2.7, 10.79, 30.32], [6.02, 10.06, 47.14], [4.94, 6.67, 47.08], [7.49, 7.99, 46.99], [6.63, 0.03, 46.72], [3.83, 10.08, 46.67], [8.7, 0.28, 46.6], [8.84, 9.54, 45.72], [6.84, 9.06, 45.36], [1.05, 11.11, 45.3], [4.71, 9.15, 45.02], [6.71, 11.12, 44.94], [6.16, 7.08, 44.93], [8.9, 0.02, 43.52], [7.71, 8.82, 43.46], [1.39, 9.91, 43.4], [3.62, 9.9, 43.22], [6.7, 0.06, 43.07], [5.51, 10.31, 42.59], [5.75, 7.54, 42.16], [0.8, 10.99, 41.63], [6.87, 9.07, 41.5], [7.61, 11.08, 41.37], [3.53, 9.06, 41.29], [0.05, 9.0, 41.27], [5.82, 9.86, 39.84], [4.63, 6.78, 39.79], [7.22, 7.84, 39.73], [6.48, 11.82, 39.58], [3.6, 9.87, 39.45], [8.36, 0.31, 38.91], [8.6, 9.45, 38.5], [6.63, 8.93, 37.97], [0.79, 10.97, 37.83], [4.51, 9.02, 37.71], [6.39, 10.96, 37.63], [5.89, 6.94, 37.61], [8.67, 11.76, 36.17], [7.49, 8.68, 36.13], [1.14, 9.74, 36.07], [3.38, 9.76, 35.92], [6.46, 11.77, 35.78], [5.27, 10.14, 35.28], [5.51, 7.36, 34.81], [0.53, 10.82, 34.34], [6.66, 8.91, 34.2], [7.37, 10.92, 34.06], [3.33, 8.88, 33.96], [8.76, 8.84, 33.93], [5.61, 9.71, 32.53], [1.41, 10.5, 32.49], [7.01, 7.68, 32.45], [6.26, 11.67, 32.09], [3.39, 9.74, 32.1], [8.2, 0.1, 31.62], [8.44, 9.2, 30.93], [6.36, 8.76, 30.78], [0.68, 10.85, 30.66], [4.3, 8.84, 30.53], [6.3, 10.69, 30.31], [5.64, 6.81, 30.29]], "relaxed_positions_A": [[2.75, 11.79, 6.62], [1.07, 1.9, 7.54], [2.82, 3.88, 8.65], [0.57, 11.89, 10.54], [3.28, 1.98, 11.56], [0.59, 3.97, 12.58], [2.83, 0.0, 14.4], [1.05, 1.98, 15.42], [2.83, 3.97, 16.45], [0.59, 0.0, 18.27], [3.28, 1.98, 19.29], [0.59, 3.97, 20.32], [2.83, 0.0, 22.13], [1.05, 1.98, 23.16], [2.84, 3.99, 24.18], [0.49, 0.01, 26.0], [3.28, 1.71, 27.09], [0.7, 3.92, 27.76], [2.75, 5.84, 6.62], [1.07, 7.85, 7.54], [2.82, 9.83, 8.65], [0.57, 5.94, 10.54], [3.28, 7.93, 11.56], [0.59, 9.92, 12.58], [2.83, 5.95, 14.4], [1.05, 7.93, 15.42], [2.83, 9.92, 16.45], [0.59, 5.95, 18.27], [3.28, 7.93, 19.29], [0.59, 9.92, 20.32], [2.83, 5.95, 22.13], [1.05, 7.93, 23.16], [2.79, 9.93, 24.18], [0.41, 5.98, 25.95], [3.32, 7.69, 27.29], [0.52, 9.78, 27.8], [7.22, 11.79, 6.62], [5.54, 1.9, 7.54], [7.28, 3.88, 8.65], [5.04, 11.89, 10.54], [7.75, 1.98, 11.56], [5.06, 3.97, 12.58], [7.29, 0.0, 14.4], [5.52, 1.98, 15.42], [7.29, 3.97, 16.45], [5.06, 0.0, 18.27], [7.75, 1.98, 19.29], [5.06, 3.97, 20.32], [7.29, 0.0, 22.13], [5.52, 1.98, 23.16], [7.29, 3.96, 24.18], [5.17, 11.78, 25.99], [7.66, 1.98, 27.1], [4.35, 3.79, 28.69], [7.22, 5.84, 6.62], [5.54, 7.85, 7.54], [7.28, 9.83, 8.65], [5.04, 5.94, 10.54], [7.75, 7.93, 11.56], [5.06, 9.92, 12.58], [7.29, 5.95, 14.4], [5.52, 7.93, 15.42], [7.29, 9.92, 16.45], [5.06, 5.95, 18.27], [7.75, 7.93, 19.29], [5.06, 9.92, 20.32], [7.29, 5.95, 22.13], [5.52, 7.93, 23.16], [7.27, 9.89, 24.17], [5.19, 5.74, 26.35], [7.39, 7.72, 27.08], [4.89, 9.92, 28.09], [0.08, 6.09, 47.14], [7.94, 2.7, 47.08], [1.56, 4.03, 46.99], [0.7, 7.96, 46.72], [6.83, 6.11, 46.67], [2.77, 8.22, 46.6], [2.9, 5.57, 45.72], [0.9, 5.1, 45.36], [4.05, 7.14, 45.3], [7.71, 5.18, 45.02], [0.78, 7.16, 44.94], [0.23, 3.11, 44.93], [2.97, 7.95, 43.52], [1.78, 4.86, 43.46], [4.39, 5.94, 43.4], [6.62, 5.93, 43.22], [0.76, 7.99, 43.07], [8.51, 6.34, 42.59], [8.75, 3.58, 42.16], [3.8, 7.02, 41.63], [0.94, 5.1, 41.5], [1.67, 7.11, 41.37], [6.53, 5.09, 41.29], [3.05, 5.04, 41.27], [8.82, 5.89, 39.83], [7.63, 2.81, 39.79], [1.29, 3.87, 39.73], [0.55, 7.86, 39.58], [6.6, 5.9, 39.45], [2.42, 8.25, 38.91], [2.67, 5.48, 38.49], [0.7, 4.96, 37.97], [3.79, 7.01, 37.83], [7.51, 5.05, 37.71], [0.46, 6.99, 37.63], [8.89, 2.97, 37.61], [2.74, 7.8, 36.17], [1.55, 4.71, 36.13], [4.14, 5.77, 36.07], [6.38, 5.79, 35.91], [0.53, 7.8, 35.78], [8.26, 6.18, 35.26], [8.5, 3.41, 34.82], [3.54, 6.86, 34.34], [0.7, 4.94, 34.2], [1.44, 6.95, 34.05], [6.3, 4.92, 33.95], [2.82, 4.88, 33.93], [8.57, 5.72, 32.54], [4.36, 6.5, 32.47], [1.08, 3.74, 32.43], [0.33, 7.68, 32.13], [6.37, 5.75, 32.08], [2.25, 8.05, 31.59], [2.51, 5.22, 30.89], [0.37, 4.84, 30.73], [3.65, 6.89, 30.61], [7.26, 4.83, 30.5], [0.31, 6.75, 30.33], [8.65, 2.81, 30.34], [3.06, 2.12, 47.14], [1.98, 10.64, 47.08], [4.54, 0.06, 46.99], [3.67, 3.99, 46.72], [0.88, 2.15, 46.67], [5.75, 4.25, 46.6], [5.88, 1.6, 45.72], [3.88, 1.13, 45.36], [7.03, 3.17, 45.3], [1.76, 1.21, 45.02], [3.76, 3.19, 44.94], [3.2, 11.05, 44.93], [5.94, 3.99, 43.52], [4.76, 0.89, 43.46], [7.37, 1.98, 43.4], [0.66, 1.96, 43.22], [3.74, 4.02, 43.07], [2.55, 2.38, 42.59], [2.79, 11.51, 42.16], [6.77, 3.06, 41.63], [3.91, 1.14, 41.5], [4.65, 3.14, 41.37], [0.58, 1.12, 41.29], [6.03, 1.07, 41.27], [2.86, 1.93, 39.83], [1.67, 10.74, 39.79], [4.26, 11.8, 39.73], [3.53, 3.89, 39.58], [0.65, 1.93, 39.45], [5.4, 4.28, 38.91], [5.65, 1.51, 38.49], [3.68, 0.99, 37.97], [6.77, 3.04, 37.83], [1.55, 1.08, 37.71], [3.43, 3.03, 37.63], [2.93, 10.91, 37.61], [5.72, 3.83, 36.17], [4.53, 0.75, 36.13], [7.12, 1.81, 36.07], [0.43, 1.83, 35.91], [3.5, 3.84, 35.78], [2.31, 2.22, 35.25], [2.56, 11.34, 34.81], [6.5, 2.89, 34.34], [3.69, 0.97, 34.19], [4.41, 2.99, 34.06], [0.38, 0.96, 33.95], [5.79, 0.91, 33.92], [2.69, 1.8, 32.46], [7.34, 2.53, 32.49], [4.06, 11.67, 32.42], [3.29, 3.78, 32.21], [0.43, 1.8, 32.08], [5.2, 4.04, 31.61], [5.46, 1.24, 30.82], [3.38, 0.81, 30.73], [6.66, 2.89, 30.64], [1.34, 0.9, 30.49], [3.29, 2.81, 30.21], [2.73, 10.79, 30.33], [6.04, 10.06, 47.14], [4.96, 6.67, 47.08], [7.52, 7.99, 46.99], [6.65, 0.02, 46.72], [3.85, 10.08, 46.67], [8.72, 0.28, 46.6], [8.86, 9.54, 45.72], [6.86, 9.06, 45.36], [1.08, 11.11, 45.3], [4.74, 9.15, 45.02], [6.73, 11.12, 44.94], [6.18, 7.08, 44.93], [8.92, 0.02, 43.52], [7.73, 8.82, 43.46], [1.42, 9.91, 43.4], [3.64, 9.9, 43.22], [6.72, 0.06, 43.07], [5.53, 10.31, 42.59], [5.77, 7.54, 42.16], [0.82, 10.99, 41.63], [6.89, 9.07, 41.5], [7.63, 11.08, 41.37], [3.55, 9.06, 41.29], [0.08, 9.0, 41.27], [5.84, 9.86, 39.83], [4.65, 6.78, 39.79], [7.24, 7.84, 39.73], [6.51, 11.82, 39.58], [3.62, 9.87, 39.45], [8.38, 0.31, 38.91], [8.63, 9.44, 38.49], [6.65, 8.93, 37.97], [0.82, 10.97, 37.83], [4.53, 9.01, 37.71], [6.41, 10.96, 37.63], [5.91, 6.94, 37.61], [8.69, 11.76, 36.17], [7.51, 8.68, 36.13], [1.17, 9.74, 36.07], [3.41, 9.76, 35.91], [6.48, 11.77, 35.78], [5.28, 10.15, 35.26], [5.52, 7.38, 34.82], [0.55, 10.82, 34.34], [6.68, 8.91, 34.2], [7.39, 10.93, 34.05], [3.33, 8.89, 33.96], [8.78, 8.84, 33.93], [5.62, 9.7, 32.53], [1.42, 10.49, 32.49], [7.02, 7.67, 32.45], [6.28, 11.66, 32.11], [3.41, 9.73, 32.1], [8.2, 0.12, 31.59], [8.45, 9.21, 30.96], [6.39, 8.75, 30.78], [0.68, 10.86, 30.65], [4.32, 8.83, 30.52], [6.28, 10.68, 30.32], [5.67, 6.8, 30.3]], "largest_force_eV_per_A": 0.054}, "notes_on_the_results": {"warnings": ["The slab of HfO₂ carries a field, by which its levels are put 0.30 eV lower at the interface than in its middle. The values are less sure for that."]}, "run_times": ["structure search with the learned potential PET-MAD and D3 (252 atoms): 1,048 s on 16 vCPUs (AMD EPYC).", "r²SCAN+rVV10 potentials and edges of a bulk crystal in our DFT code, 2 runs (3 to 12 atoms): 4 to 10 s each on 16 vCPUs (AMD EPYC, Intel Xeon).", "HSE06 band edges of a bulk crystal in our DFT code, 2 runs (3 to 12 atoms): 7 to 11 s each on 16 vCPUs (AMD EPYC).", "r²SCAN+rVV10 relaxation of a slab in our DFT code, 5 runs (72 to 252 atoms): 83 to 2,875 s each on 16 vCPUs (AMD EPYC, Intel Xeon).", "r²SCAN+rVV10 single point of a slab in our DFT code, 4 runs (72 to 252 atoms): 133 to 823 s each on 16 vCPUs (AMD EPYC, Intel Xeon).", "r²SCAN+rVV10 single point of a slab in our DFT code (252 atoms): 439 s on 60 vCPUs (Intel Xeon)."]}